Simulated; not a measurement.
{"formula": "RaAs3", "space_group": "C2/m", "property": "band gap", "method": {"name": "HSE06, without phonons or spin–orbit coupling, but for the values that name the coupling", "program": "dft", "known_error": "In our tests on 27 semiconductors to which it gave under 1 eV, HSE06 missed the measured gap by 0.2 eV on average."}, "notes": ["The change that spin–orbit coupling makes to the gap is from HSE06 made self-consistent with it.", "Coordinates of k are in the reciprocal axes of the conventional cell.", "The remaining notes are on the crystal's structure and ground state.", "Nearly all the compounds of Ra from which the hull is built are copies of like elements' compounds, so a missing competing phase is likelier than usual."], "caution": "Some of these results are doubtful; see the notes after them.", "values": {"band_gap_eV": 0.17, "gap_type": "indirect", "valence_top_at": "Γ", "conduction_bottom_at": "zone-boundary point k = (0, 0, 0.5)", "least_direct_gap_eV": 0.33, "least_direct_gap_at": "zone-boundary point k = (0, 0, 0.5)", "band_gap_with_spin_orbit_eV": 0.16, "least_direct_gap_with_spin_orbit_eV": 0.33}, "structure": {"cell": {"a": 10.45, "b": 7.865, "c": 6.171, "beta": 113.65}, "sites": [["Ra", "4i", 0.1631, 0, 0.3414], ["As", "4i", 0.4907, 0, 0.1959], ["As", "8j", 0.1393, 0.2373, 0.8233]], "relaxed_in": "r²SCAN+rVV10", "starting_structure": "a guess, made by putting other elements into another crystal's structure, with its cell estimated from like compounds, by learned potentials and a fit to DFT's volumes"}, "ground_state": {"method": "r²SCAN+rVV10", "program": "dft", "energy_above_hull_meV_per_atom": 8, "band_gap_eV": 0.0, "band_gap_with_spin_orbit_eV": 0.0, "magnetic_order": "none"}, "notes_on_the_results": {"notes": ["In so narrow a gap the coupling may have inverted the bands, which this calculation doesn't check.", "The remaining notes are on the crystal's structure and ground state.", "The crystal lies 8 meV per atom above another structure of this formula, one built by analogy with a form of SrP₃, in space group C2/m too but with its atoms arranged differently.", "The ground state's bands, in r²SCAN+rVV10, touch or overlap only slightly, and that functional can close a real gap."]}, "run_times": {"this_property": ["HSE06 single point with band energies, 3 runs (8 atoms, 75 k-points): from 18 s (bands at 5 k-points) to 41 s (bands at 4 k-points) on 32 vCPUs (Intel Xeon), summing to 86 s.", "HSE06 single point with band energies, 6 runs (8 atoms): from 15 s to 39 s (both of those: 48 k-points, bands at 5 k-points) on 16 vCPUs, summing to 2.2 min.", "HSE06+SOC single point with band energies, 3 runs (8 atoms, 48 k-points): from 81 min (bands at 2 k-points) to 1.8 h (bands at 5 k-points) on 32 vCPUs (Intel Xeon), summing to 4.7 h.", "Together these used 152 vCPU-hours."]}}